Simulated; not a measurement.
{"material": "Im-3m Fe(100) on I-42m Ag₂ZnSnS₄(001)", "family": "metals on semiconductors and insulators", "design": {"substrate": "Ag2ZnSnS4", "film": "Fe", "fit": 1}, "method": "One abrupt interface between two stoichiometric slabs in vacuum, at 0 K, with the film strained to the substrate. Indices are on the axes of each space group's standard setting. Each crystal was relaxed beforehand in r²SCAN+rVV10 in VASP. The learned potential PET-MAD ranked its faces and endings, and with D3 chose the arrangement, and but for magnetic metals and some other magnets set the film's thinning and inner displacements and each slab's far face, which DFT holds as they are. r²SCAN+rVV10 in our DFT code (PAW, 480 eV, dipole correction) relaxed up to 6 Å on each side of the interface, and the same atoms of each slab alone, for up to three pairs of endings. The values are those of the pair with the highest work of separation less the cost of its two cuts, which is the potential's less what the bare slabs gain in DFT. Band edges are those of the unstrained bulk crystals in HSE06, plus any spin–orbit shift from r²SCAN in VASP, lined up by the atoms' potentials in each slab's middle, and followed to the interface along any field there.", "check_against_measurements": {"summary": "The barriers were compared with published measurements on 249 pairs, whatever face was measured and with a pair's two barriers related by its measured gap, and were 0.45 eV off for electrons and 0.53 for holes (root mean square), with the largest misses on wide gaps. Their differences between two substrates under one metal beat predicting none, though for electrons only narrowly without the gaps of over 5 eV, but those between two metals on one substrate didn't: they were 0.44 eV off against 0.38, though 70% of those measured at 0.2 eV or more had the right sign. The works were compared with those of 62 pairs, mostly from liquid drops on ceramics or glass and then raised by 28% (the median by which the solid metals' calculated surface energies exceed their liquids' measured surface tensions), and were 0.76 J/m² too high on average, most of all on nitrides, SiC and diamond, and their differences were worse than predicting none (1.04 against 0.54 J/m²). The dipole is unchecked. Where two metals' barriers were calculated to differ by 0.65 eV or more, the measured difference was typically a third of that, so a ranking of metals is the calculation's, and may not hold in real contacts. The 25 electron barriers that were calculated at 0.6 eV or less, with 1.5 eV or more for holes, were 0.5 eV too low on average. About a fifth of the library was added after this comparison: most of its magnets, ordered alloys and semimetals, every crystal of over 24 atoms, and those with Pr, Nd or a noble gas. Eleven electron barriers with those metals, seven of them Cr's, were then 0.77 eV off, or 0.43 without Cr on BN, which was 2.2 eV too low. Three more were stopped unfinished.", "properties": {"electron barrier": {"bar": "missed, with an error in a change of substrate of 0.63 eV, against a bar of 0.40 and 1.31 for predicting no change", "least_change_taken_as_resolved": "0.65 eV"}, "hole barrier": {"bar": "missed, with an error in a change of substrate of 0.80 eV, against a bar of 0.40 and 1.71 for predicting no change", "least_change_taken_as_resolved": "0.8 eV"}}, "failed": {"a barrier's change between two metals on one substrate": "an error of 0.44 eV, against a bar of 0.40 and 0.38 for predicting no change", "work of separation": "an error in a change of 1.04 J/m², against a bar of 0.45 and 0.54 for predicting no change"}}, "warnings": ["Nothing tests how far the two crystals would react in time, or whether this interface could be grown. Other faces, endings or oxygen contents can give very different values."], "caution": "Some of these results are doubtful; see the notes after them.", "substrate": {"formula": "Ag2ZnSnS4", "space_group": "I-42m", "lattice_lengths_A": [5.451, 5.451, 12.152], "face": "(001)", "cells_in_the_ending": 1, "outer_planes_before_relaxing": "Ag, S₂ at 1.6 Å (the cut goes through a plane of Ag₂, and leaves it partly filled, with Ag)", "on_the_relaxed_bare_face": "each element's outermost atom lies at a depth of 0.0 Å for Ag, 0.4 Å for S, 1.8 Å for Zn and 1.9 Å for Sn", "hse06_gap_eV": 1.32, "r2scan_rvv10_gap_without_spin_orbit_coupling_eV": 0.64, "spin_orbit_coupling_included": true, "bare_ionisation_energy_eV": 5.62, "bare_electron_affinity_eV": 4.3}, "film": {"formula": "Fe", "space_group": "Im-3m", "lattice_lengths_A": [2.855, 2.855, 2.855], "face": "(100)", "cells_in_the_ending": 1, "outer_planes_before_relaxing": "Fe, Fe at 1.4 Å, Fe at 2.9 Å", "note": "The lattice lengths are the unstrained crystal's, and the bare levels the strained film's.", "bare_work_function_eV": 4.08}, "fit": "4 cells of Fe(100) on 1 of Ag₂ZnSnS₄(001), with [010] along [100], in 29.7 Å² and 68 atoms; the film is strained by −4.5% and −4.5% in the plane and +5.0% along its normal", "values": {"electron_barrier_eV": -0.33, "hole_barrier_eV": 1.66, "work_of_separation_J_per_m2": 2.16, "shortest_distance_across_A": 2.36, "interface_dipole_eV": 0.12}, "standard_errors": {"electron_barrier_eV": 0.33, "hole_barrier_eV": 0.33, "interface_dipole_eV": 0.33}, "definitions": {"electron_barrier_eV": "The substrate's conduction edge less the Fermi level.", "hole_barrier_eV": "The Fermi level less the substrate's valence edge.", "work_of_separation_J_per_m2": "The energy to part the interface into two relaxed slabs, with the film still strained.", "shortest_distance_across_A": "The shortest distance between an atom of the substrate and one of the film.", "interface_dipole_eV": "How far joining raises the film's levels against the substrate's, from where a common vacuum level puts them.", "standard_errors": "Rough allowances for tied endings, a field in a slab, charge in r²SCAN's bands or a semimetal's gap on the k-mesh. They aren't statistical, and leave out the method's own error."}, "search": ["the learned potential PET-MAD, with D3's dispersion, relaxed 32 placings, and has a work of separation of 3.95 J/m² for this one", "Ag₂ZnSnS₄ ends, before relaxing and in one cell of its face, in Ag, S₂ at 1.6 Å (the cut goes through a plane of Ag₂, and leaves it partly filled, with Ag)", "the potential has no spin, and was given Cr in place of Fe", "in the search, ferromagnetic Fe kept its bulk's structure throughout"], "other_endings": [], "bonding": "shortest distance across 2.36 Å (Fe–S, the film's atom first); contacts within 1.17 times their covalent radii and 0.7 Å of both atoms' shortest: Fe–S 26.9 per nm² at 2.36–2.50 Å, Fe–Ag 13.5 per nm² at 2.80–2.93 Å", "structure": {"cell_A": [[5.451, 0.0, 0.0], [0.0, 5.451, 0.0], [0.0, 0.0, 50.4]], "symbols": "Ag S S Zn Sn S S Ag Ag S S Zn Sn S S Ag Ag S S Zn Sn S S Ag Ag S S Zn Sn S S Ag Fe Fe Fe Fe Fe Fe Fe Fe Fe Fe Fe Fe Fe Fe Fe Fe Fe Fe Fe Fe Fe Fe Fe Fe Fe Fe Fe Fe Fe Fe Fe Fe Fe Fe Fe Fe", "substrate_atoms": 32, "positions_from_the_learned_potential_A": [[2.72, 0.0, 7.47], [1.13, 1.62, 7.88], [4.31, 3.84, 7.88], [2.72, 2.73, 9.27], [5.45, 0.0, 9.33], [4.03, 1.4, 10.72], [1.42, 4.07, 10.72], [0.0, 2.73, 12.36], [2.73, 0.0, 12.36], [4.12, 4.12, 14.0], [1.33, 1.33, 14.0], [0.0, 0.0, 15.4], [2.73, 2.73, 15.4], [1.33, 4.12, 16.8], [4.12, 1.33, 16.8], [2.73, 0.0, 18.44], [0.0, 2.73, 18.44], [1.4, 1.4, 20.08], [4.05, 4.05, 20.08], [2.73, 2.73, 21.47], [0.0, 0.0, 21.47], [4.05, 1.4, 22.87], [1.4, 4.05, 22.87], [0.0, 2.73, 24.51], [2.73, 0.0, 24.51], [4.37, 4.27, 26.31], [1.63, 1.61, 26.17], [5.34, 0.69, 27.3], [1.92, 3.98, 26.97], [5.0, 0.8, 29.61], [2.29, 3.51, 29.7], [4.93, 3.46, 28.77], [3.64, 4.88, 42.93], [5.0, 3.51, 41.43], [3.64, 4.88, 39.93], [5.0, 3.51, 38.43], [3.64, 4.88, 36.93], [5.0, 3.51, 35.43], [3.64, 4.88, 33.93], [5.0, 3.51, 32.44], [3.64, 4.88, 30.94], [0.92, 4.88, 42.93], [2.28, 3.51, 41.43], [0.92, 4.88, 39.93], [2.28, 3.51, 38.43], [0.92, 4.88, 36.93], [2.28, 3.51, 35.43], [0.92, 4.88, 33.93], [2.28, 3.51, 32.44], [0.92, 4.88, 30.94], [3.64, 2.15, 42.93], [5.0, 0.79, 41.43], [3.64, 2.15, 39.93], [5.0, 0.79, 38.43], [3.64, 2.15, 36.93], [5.0, 0.79, 35.43], [3.64, 2.15, 33.93], [5.0, 0.79, 32.44], [3.64, 2.15, 30.94], [0.92, 2.15, 42.93], [2.28, 0.79, 41.43], [0.92, 2.15, 39.93], [2.28, 0.79, 38.43], [0.92, 2.15, 36.93], [2.28, 0.79, 35.43], [0.92, 2.15, 33.93], [2.28, 0.79, 32.44], [0.92, 2.15, 30.94]], "relaxed_positions_A": [[2.72, 0.0, 7.47], [1.13, 1.62, 7.88], [4.31, 3.84, 7.88], [2.72, 2.73, 9.27], [5.45, 0.0, 9.33], [4.03, 1.4, 10.72], [1.42, 4.07, 10.72], [0.0, 2.73, 12.36], [2.73, 0.0, 12.36], [4.12, 4.12, 14.0], [1.33, 1.33, 14.0], [0.0, 0.0, 15.4], [2.73, 2.73, 15.4], [1.33, 4.12, 16.8], [4.12, 1.33, 16.8], [2.73, 0.0, 18.44], [0.0, 2.73, 18.44], [1.4, 1.4, 20.08], [4.05, 4.05, 20.08], [2.73, 2.73, 21.47], [0.0, 0.0, 21.47], [4.05, 1.4, 22.87], [1.4, 4.05, 22.87], [0.0, 2.73, 24.51], [2.73, 0.0, 24.51], [4.18, 4.16, 26.27], [1.54, 1.56, 26.17], [5.29, 0.5, 27.22], [1.83, 3.86, 27.19], [4.88, 0.73, 29.48], [2.19, 3.39, 29.81], [4.82, 3.38, 28.98], [3.54, 4.79, 43.27], [4.9, 3.43, 41.77], [3.54, 4.79, 40.28], [4.9, 3.43, 38.78], [3.54, 4.79, 37.28], [4.9, 3.43, 35.76], [3.53, 4.79, 34.22], [4.9, 3.43, 32.69], [3.51, 4.91, 31.08], [0.82, 4.79, 43.27], [2.18, 3.43, 41.77], [0.82, 4.79, 40.28], [2.18, 3.43, 38.78], [0.82, 4.79, 37.28], [2.18, 3.43, 35.76], [0.81, 4.78, 34.22], [2.17, 3.43, 32.69], [0.7, 4.76, 31.09], [3.54, 2.07, 43.27], [4.9, 0.71, 41.77], [3.54, 2.07, 40.28], [4.9, 0.71, 38.78], [3.54, 2.07, 37.28], [4.9, 0.7, 35.75], [3.54, 2.08, 34.21], [4.9, 0.7, 32.75], [3.62, 2.07, 31.15], [0.82, 2.07, 43.27], [2.18, 0.71, 41.77], [0.82, 2.07, 40.28], [2.18, 0.71, 38.78], [0.82, 2.07, 37.28], [2.18, 0.7, 35.76], [0.82, 2.06, 34.22], [2.17, 0.7, 32.7], [0.82, 1.93, 31.08]], "largest_force_eV_per_A": 0.07}, "notes_on_the_results": {"known_limit": "Against measurements of liquid metals on crystals with a gap, this method's works of separation did worse than predicting no change. They are those of ideal, clean faces, and can be many times the measured ones, above all on diamond, SiC and nitrides. Our DFT code often warns that a k-mesh, which is shifted off Γ, lacks the crystal's symmetry. For 107 bulk crystals with that warning, the HSE06 gaps were within 0.1 eV of VASP's. Its effect on the slabs is untested. ", "warnings": ["Ag₂ZnSnS₄'s bare levels, and so the dipole, are those of its partly filled plane, and may be far from a real surface's. So may the line-up, where the crystals hardly bond.", "The Fermi level has reached r²SCAN's own conduction band, whose carriers hold it back, so the barriers are less sure. The edges are read just behind the relaxed atoms.", "A negative barrier's size isn't reliable, since the edges were corrected after the charge had settled, and the k-mesh misses the band's extremum. It means that there is little or no barrier, and that the other is about the gap.", "The joined cell has rearranged, moving an atom of S in Ag₂ZnSnS₄ by 3.0 Å, and another search could end elsewhere."]}, "run_times": ["structure search with the learned potential PET-MAD and D3 (68 atoms): 161 s on 16 vCPUs (AMD EPYC).", "r²SCAN+rVV10 potentials and edges of a bulk crystal in our DFT code (8 atoms): 5 s on 16 vCPUs (AMD EPYC).", "HSE06 band edges of a bulk crystal in our DFT code (8 atoms): 12 s on 16 vCPUs (AMD EPYC).", "r²SCAN+rVV10 relaxation of a slab in our DFT code, 3 runs (32 to 68 atoms): 33 to 1,230 s each on 16 vCPUs (AMD EPYC).", "r²SCAN+rVV10 single point of a slab in our DFT code, 3 runs (32 to 68 atoms): 30 to 333 s each on 16 vCPUs (AMD EPYC)."]}